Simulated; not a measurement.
{"reaction": "WCl6 + CH3OH → W(CH3O)Cl5 + HCl", "what": "Protolysis in the gas: the CH3O of CH3OH takes the place of Cl on W, and that leaves with its H.", "about": "One reaction of two uncharged molecules in the gas. The first is a precursor for atomic layer or chemical vapour deposition, a fragment of one or the product of its earlier exchanges, and the other a co-reactant, etchant, by-product or radical that it may meet. Such reactions run where doses overlap, and are only analogues of those on a surface. The reaction was listed by rule, so the same pair may react faster in another way, and its molecules may never have been made. Each is taken as a monomer, though some, such as BH3 and many of Al's, dimerise. Formulas show which atoms are joined, and no multiple bonds.", "method": {"program": "PySCF 2.15.1, in Gaussian basis sets with density fitting. Elements beyond Kr have scalar-relativistic core potentials, and lighter ones no relativity.", "search": "The learned potential OrbMol-v2 searched each molecule's shapes, conformers and spins. It sought the path from random guesses with the bonds half made, and by drawing the free molecules together, and followed each saddle down on both sides. Isomers of one complex are taken to interconvert freely.", "structures": "The lowest few forms of each molecule and the lowest path's saddles were relaxed in ωB97X-D3(BJ), in def2-TZVP with def2-SVP on C and H. So were that path's intermediates, and the reactants' complex and the deepest one where the potential binds them by over 34 kJ/mol, in one whole spin. That functional also gave the harmonic vibrations (by finite differences), the dipoles, the Mayer bond orders and the Hirshfeld charges, whose free atoms are spherical, spin-restricted Hartree–Fock ones. A structure that is marked as repeated is ωB97X-V's instead, as are its vibrations.", "energies": "Single points on those structures in def2-TZVPD, with no counterpoise correction. ωB97M-V is the main method, and each molecule has the spin that is lowest in it. Open shells are unrestricted, and so is a singlet saddle, pair's complex or molecule with a partly filled d shell, where ωB97X-D3(BJ) finds that lower. Those states were tested for stability only in that functional, from which the others start. The d⁰ molecules of Cr, Ru and Os were tested too, unless a doubt says otherwise, but are taken as open shells only where all four functionals prefer that by 8 kJ/mol or more, since exact exchange favours it. Other singlet molecules are restricted and untested. r²SCAN has no exact exchange, and usually puts barriers too low. Spin–orbit coupling is left out, but for the levels of free O, OH and halogen atoms, which are from separate first-order PBE0 runs in our DFT code.", "CCSD(T)": "On restricted Hartree–Fock orbitals with a frozen core, in def2-TZVPP, plus MP2's change on going to def2-QZVPP. It isn't extrapolated to a complete basis. Transition metals' outer s and p shells, and the d shells of Ga to Br and In to I, are correlated in these valence bases with no counterpoise correction, which overbinds their saddles and complexes (by up to 26 kJ/mol, or 39%, in a few tests in MP2).", "thermal_terms": "Ideal gases at 1 bar, of rigid rotors with unscaled harmonic vibrations, each in one conformer. The entropy of modes under about 100 cm⁻¹ is damped by Grimme's formula. All the methods share these terms.", "rates": "Transition-state theory from the free reactants over each saddle, with Eckart's tunnelling. That is in series with their meeting, as hard spheres 5 Å across, and with the products' parting, by detailed balance with such a meeting (or for a single product, with its falling apart at kT/h). They're forward rates, in the limit of high pressure, with any complex in a steady state. An error of 10 kJ/mol changes one eightfold at 300 °C. The shared entropies' error can be tenfold too, and isn't in the spread."}, "known_errors": ["Against measurements on small molecules, ωB97M-V missed three of our five marks. Its reaction enthalpies are off by 7 kJ/mol on average (8%) in 27 cases with no transition metal, which passed, and by 20 (24%) in 14 with one, which missed. Its 16 rates of abstraction are off threefold on average, which passed. Its 12 other rates are off twentyfold, and their changes between like cases by 106%, which missed. The worst are its only two of transition metals: Ti(NMe2)4 with NH3 is ten million times too slow, for no known reason, and Fe(CO)4 with H2, which changes spin, 20,000 times too fast. Its 20 activation energies are off by 7 kJ/mol (42%), which missed. In that order CCSD(T), which lacks that Ti case, is off by 6%, 16%, elevenfold, eightfold and 21%. Four more cases have no calculated rate. Nearly all the rates are of silanes and germanes, and none is of Mo, W, Ru, Rh or Ir, nor of an exchange between centres, a silylation, an addition to an oxo or a transfer of O.", "In 47 random cases with a rate, most of them small, a separate search from other random starts gave one over ten times higher in 1 (2%), by 300,000 times, and over ten times lower in 2.", "DFT refines only the potential's lowest saddle for a stage, unless that fails. "], "molecules": {"WCl6": {"spin": "singlet", "reacting_bonds": ["W–Cl 2.27 Å, order 1.17"], "charges_e": ["W +0.57"], "dipole_D": 0.01, "symmetry_number": 24}, "CH3OH": {"spin": "singlet", "reacting_bonds": ["H–O 0.96 Å, order 0.98"], "dipole_D": 1.78, "symmetry_number": 1}, "W(CH3O)Cl5": {"spin": "singlet", "reacting_bonds": ["W–O 1.81 Å, order 1.31"], "charges_e": ["W +0.62"], "dipole_D": 4.07, "symmetry_number": 1}, "HCl": {"spin": "singlet", "reacting_bonds": ["H–Cl 1.28 Å, order 0.99"], "dipole_D": 1.26, "symmetry_number": 1}}, "reaction_enthalpy_at_298_K_kJ_mol": {"ωB97M-V": -68.1, "PW6B95-D3(BJ)": -56.0, "PBE0-D3(BJ)": -54.9, "r²SCAN-D4": -59.7, "CCSD(T)": -69.7, "range": "14.8 kJ/mol, 24% of their mean size", "signs": "agree"}, "of_which_zero_point_kJ_mol": -8.6, "reaction_entropy_at_298_K_J_mol_K": 1.2, "ωB97M-V_reaction_free_energy_at_1_bar_kJ_mol": {"100 °C": -68.4, "200 °C": -68.5, "300 °C": -68.7, "400 °C": -69.1}, "paths": [{"whole_spin": "singlet", "tries": 216, "path": "The lowest found. A lower one may exist.", "stages": [{"repeated": "So it was repeated in ωB97X-V, which gave any structure and vibrations here. ", "saddle_between": "the reactants' complex and the products' complex, by descents in DFT", "imaginary_mode_cm-1": "718i", "enthalpy_over_the_free_reactants_at_298_K_kJ_mol": {"ωB97M-V": 59.5, "PW6B95-D3(BJ)": 68.5, "PBE0-D3(BJ)": 65.5, "r²SCAN-D4": 57.4, "CCSD(T)": 62.7, "range": "11.1 kJ/mol, 18% of their mean size", "signs": "agree"}, "of_which_zero_point_kJ_mol": -7.7, "entropy_at_298_K_J_mol_K": -149.9, "parting": ["W–Cl 3.04 Å, order 0.43", "H–O 1.19 Å, order 0.42"], "forming": ["W–O 2.04 Å, order 0.71", "H–Cl 1.52 Å, order 0.55"], "charge_on_the_first_reactants_atoms_e": -0.09, "structure_Å": "W 0.00 0.00 0.00; Cl -1.25 1.67 0.97; Cl 1.65 -1.65 0.01; Cl 1.03 0.25 2.05; Cl -2.09 0.87 -2.03; Cl 1.21 1.59 -1.08; Cl -1.66 -1.44 0.50; C 0.87 -1.18 -2.85; H 1.68 -0.43 -2.87; H 0.35 -1.18 -3.82; H 1.28 -2.17 -2.64; O -0.10 -0.83 -1.86; H -1.03 -0.19 -2.24"}]}], "rates": {"°C": [100, 200, 300, 400], "log10_rate_constant_cm3_per_molecule_and_s": {"ωB97M-V": [-22.4, -20.6, -19.3, -18.4], "PW6B95-D3(BJ)": [-23.7, -21.6, -20.1, -19.1], "PBE0-D3(BJ)": [-23.3, -21.2, -19.9, -18.9], "r²SCAN-D4": [-22.2, -20.3, -19.1, -18.2], "CCSD(T)": [-22.9, -20.9, -19.6, -18.6], "range": [1.5, 1.3, 1.0, 0.9]}, "ωB97M-V_log10_chance_per_collision": [-13.1, -11.2, -10.0, -9.1], "ωB97M-V_limited_at_300_°C_by": "a saddle", "ωB97M-V_tunnelling_factor_at_the_highest_saddle": [1.4, 1.2, 1.2, 1.1]}, "doubts": ["Some of these results are doubtful; see the notes after them."], "notes_on_the_results": {"doubts": ["On the potential the singlet saddle's descent towards the reactants stops in a strained form, about 21 kJ/mol over them. The way between the two wasn't sought, so the barrier may be higher."]}, "run_times": ["search over shapes, conformers and spins, with the learned potential OrbMol-v2, 4 runs (2 to 11 atoms): 10 to 40 s each on 4 vCPUs (AMD EPYC).", "ωB97X-D3(BJ) relaxations and vibrations, and single points in four functionals, in PySCF, 2 runs (7 to 11 atoms): 543 to 1,241 s each on 8 vCPUs (AMD EPYC).", "ωB97X-D3(BJ) relaxations and vibrations, and single points in four functionals, in PySCF, 2 runs (2 to 6 atoms): 8 to 31 s each on 4 vCPUs (AMD EPYC).", "search for a reaction's path, with the learned potential OrbMol-v2, 2 runs (13 atoms): 328 to 410 s each on 16 vCPUs (AMD EPYC, Intel Xeon).", "ωB97X-D3(BJ) saddle search and vibrations, and single points in four functionals, in PySCF (13 atoms): 3,149 s on 16 vCPUs (Intel Xeon).", "ωB97X-V saddle search and vibrations, and single points in four functionals, in PySCF (13 atoms): 2,848 s on 32 vCPUs (AMD EPYC).", "CCSD(T) in a triple-zeta basis, and MP2 in that and a quadruple-zeta one, in PySCF, 2 runs (11 to 13 atoms): 2,974 to 4,040 s each on 32 vCPUs (AMD EPYC).", "CCSD(T) in a triple-zeta basis, and MP2 in that and a quadruple-zeta one, in PySCF (7 atoms): 1,409 s on 16 vCPUs (AMD EPYC).", "CCSD(T) in a triple-zeta basis, and MP2 in that and a quadruple-zeta one, in PySCF, 2 runs (2 to 6 atoms): 4 to 21 s each on 4 vCPUs (AMD EPYC)."]}